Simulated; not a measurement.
{"series": "Pairs of Ga on a site of Hf with a defect on a site of Hf in polar Hf0.5Zr0.5O2 with its cations ordered, at the charge -1", "what_changes": "the partner", "about": "These values are gathered from the members' own records, and the series may have further members that aren't given here. A pair of members is compared in the methods that have both. The methods disagree on it if two put it in opposite orders, each by more than any stated margin, and it's otherwise too close to tell if one is within that margin. Signs are counted likewise. A percentage is null where the mean size is within the margin. Agreement between methods doesn't show that they're right.", "quantities": [{"quantity": "the relaxation volume with the Fermi level tied to the valence band's edge, in Å³", "methods_and_checks": ["Plane-wave PAW DFT, from supercells' stresses, with each method on its own lattice. Against measurements, and as a share of their mean size, HSE06 missed the volumes of 12 dopants in Si, Ge, GaAs and diamond by 20% on average, the pressure shifts of 16 levels in Si, Ge, GaAs and InP by 19%, and the traceless dipoles of 6 defects in Si and diamond by 26%, with every clear sign right. Most of those levels' shifts are largely the band's own. No other host was checked, and so no oxide or nitride."], "members": [{"member": "Si on a site of Hf", "HSE06": 3.4, "DD-r²SCAN": 2.9, "r²SCAN": 3.5}, {"member": "Ta on a site of Hf", "HSE06": -1.7, "DD-r²SCAN": -1.6, "r²SCAN": -1.5}, {"member": "Ti on a site of Hf", "HSE06": -1.8, "DD-r²SCAN": -2.6, "r²SCAN": -2.4}, {"member": "W on a site of Hf", "HSE06": -3.2, "DD-r²SCAN": -3.1, "r²SCAN": -2.9}], "agreement": {"margin": 0.7, "all methods": {"on_each_member's_sign": {"agree": 4, "disagree": 0}, "on_each_pair's_order": {"agree": 4, "disagree": 0, "too_close_to_tell": 2}}, "DD-r²SCAN against HSE06": {"on_each_member's_sign": {"agree": 4, "disagree": 0}, "on_each_pair's_order": {"agree": 4, "disagree": 0, "too_close_to_tell": 2}, "mean_difference": -0.275, "mean_absolute_difference_as_percent_of_the_mean_size": 14.9, "mean_absolute_difference_in_changes_between_members_as_percent_of_their_mean_size": 16.6}, "r²SCAN against HSE06": {"on_each_member's_sign": {"agree": 4, "disagree": 0}, "on_each_pair's_order": {"agree": 4, "disagree": 0, "too_close_to_tell": 2}, "mean_difference": 0.0, "mean_absolute_difference_as_percent_of_the_mean_size": 11.9, "mean_absolute_difference_in_changes_between_members_as_percent_of_their_mean_size": 14.1}}}]}